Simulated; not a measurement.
{"material": "amorphous Al₅₇Si₂₅Sc₁₈ oxide", "family": "silicate, aluminate and oxynitride glasses", "design": {"Al": 57, "Mg": 0, "Sr": 0, "La": 0, "Y": 0, "Sc": 18, "Ta": 0, "Ti": 0, "nitrogen": 0}, "nominal_atomic_percent": {"Al": 21.71, "Si": 9.52, "Sc": 6.86, "O": 61.91}, "method": "One small cell of this glass, which a learned potential quenched from the melt. r²SCAN in the DFT code relaxed the atoms without spin, in a cell whose volume the potential had set, and HSE06 was run on the result. A gap lies between a cell's highest filled and lowest empty levels at Γ, so tail and defect states count. The formation energy is from the elements' crystals and O₂ and N₂ molecules, with no correction. The quench is many orders of magnitude faster than any real melt's, and the glass has no hydrogen or pores, so a deposited film may be denser or lighter. This composition may crystallise or unmix when it is really melted.", "check_against_measurements": "None of these values has been checked against measurements.", "atoms_in_the_cell": {"Al": 18, "O": 50, "Sc": 6, "Si": 7}, "shows_crystalline_order": false, "formation_energy_ev_per_atom": -3.168, "r2scan_gap_ev": 4.638, "hse06_gap_ev": 5.79, "relaxation": {"converged": true, "steps": 6, "energy_change_ev": -0.093, "largest_force_left_ev_per_angstrom": 0.034}, "structure_from_the_learned_potential": {"cubic_cell_side_angstrom": 10.037, "positions_angstrom": {"Al": [[4.743, 2.191, 2.571], [7.463, 1.028, 3.864], [5.86, 6.992, 0.962], [0.338, 8.275, 6.646], [9.671, 4.419, 1.158], [5.056, 0.16, 4.774], [3.158, 6.509, 8.98], [8.981, 3.014, 8.478], [4.558, 4.446, 4.821], [9.987, 5.836, 8.459], [7.332, 8.284, 6.083], [6.389, 7.375, 8.396], [9.008, 7.563, 0.524], [2.306, 4.23, 1.163], [5.148, 7.634, 3.728], [1.742, 2.266, 8.918], [8.488, 5.75, 6.158], [2.852, 7.493, 1.411]], "O": [[9.397, 6.995, 7.268], [3.922, 3.456, 1.186], [0.08, 5.113, 5.464], [3.182, 2.801, 8.107], [7.31, 7.466, 9.981], [0.315, 2.072, 7.844], [5.979, 5.211, 1.218], [8.319, 7.229, 4.837], [8.582, 4.684, 2.533], [8.634, 3.158, 0.221], [1.273, 2.419, 4.86], [8.92, 4.594, 7.777], [8.712, 2.074, 4.994], [4.923, 7.031, 9.336], [8.181, 1.985, 2.544], [9.861, 8.802, 9.578], [5.213, 5.994, 4.322], [7.638, 4.517, 5.14], [6.98, 6.618, 6.931], [5.413, 3.507, 3.575], [9.25, 7.658, 2.204], [3.06, 1.753, 2.891], [1.765, 0.727, 9.742], [2.805, 5.863, 0.646], [7.787, 0.628, 0.223], [1.485, 0.025, 4.428], [2.466, 8.194, 9.82], [6.698, 8.976, 7.701], [2.879, 4.644, 4.833], [9.619, 5.92, 0.131], [3.707, 5.4, 7.63], [4.517, 7.626, 1.963], [3.684, 1.133, 5.333], [8.203, 9.52, 3.686], [6.459, 1.089, 5.41], [5.418, 3.933, 8.961], [1.38, 9.312, 7.585], [5.985, 8.634, 4.989], [1.578, 6.294, 8.108], [5.66, 0.769, 3.128], [6.133, 2.549, 1.063], [1.841, 7.941, 2.714], [3.747, 8.695, 4.299], [6.781, 7.299, 2.715], [1.208, 3.651, 9.905], [5.118, 3.672, 6.36], [1.466, 7.671, 5.378], [7.744, 1.972, 7.828], [8.998, 9.428, 6.43], [0.991, 4.172, 2.32]], "Sc": [[0.105, 1.143, 5.97], [9.777, 3.754, 4.046], [6.844, 5.072, 3.326], [8.139, 0.053, 8.423], [7.045, 2.799, 6.114], [1.885, 5.662, 6.045]], "Si": [[1.382, 9.304, 9.22], [5.353, 3.903, 0.52], [8.203, 7.973, 3.352], [2.132, 8.559, 4.152], [4.287, 3.895, 7.753], [2.46, 1.439, 4.339], [7.719, 1.989, 1.028]]}}, "structure_relaxed_by_dft": {"cubic_cell_side_angstrom": 10.037, "positions_angstrom": {"Al": [[4.727, 2.184, 2.568], [7.419, 1.026, 3.855], [5.863, 7.005, 0.977], [0.343, 8.279, 6.651], [9.645, 4.46, 1.175], [5.031, 0.162, 4.79], [3.166, 6.484, 8.972], [9.009, 3.006, 8.497], [4.543, 4.453, 4.826], [10.009, 5.825, 8.459], [7.352, 8.298, 6.09], [6.4, 7.38, 8.406], [9.018, 7.586, 0.527], [2.288, 4.191, 1.124], [5.151, 7.639, 3.745], [1.757, 2.246, 8.871], [8.488, 5.753, 6.147], [2.86, 7.451, 1.418]], "O": [[9.426, 6.97, 7.25], [3.919, 3.432, 1.183], [0.08, 5.09, 5.456], [3.173, 2.824, 8.045], [7.314, 7.48, 9.998], [0.301, 2.019, 7.835], [5.967, 5.217, 1.228], [8.331, 7.245, 4.837], [8.583, 4.715, 2.555], [8.657, 3.157, 0.243], [1.259, 2.402, 4.832], [8.942, 4.579, 7.795], [8.709, 2.092, 5.026], [4.927, 7.039, 9.336], [8.158, 2.013, 2.573], [9.86, 8.819, 9.568], [5.21, 5.995, 4.333], [7.631, 4.505, 5.138], [6.986, 6.63, 6.932], [5.39, 3.503, 3.584], [9.248, 7.675, 2.207], [3.038, 1.745, 2.86], [1.802, 0.72, 9.721], [2.834, 5.825, 0.636], [7.8, 0.634, 0.258], [1.486, 0.011, 4.396], [2.455, 8.166, 9.843], [6.731, 8.985, 7.72], [2.866, 4.643, 4.851], [9.634, 5.945, 0.131], [3.732, 5.432, 7.578], [4.516, 7.625, 1.972], [3.671, 1.162, 5.314], [8.194, 9.534, 3.688], [6.443, 1.115, 5.404], [5.381, 3.963, 8.964], [1.426, 9.26, 7.596], [5.985, 8.653, 5.013], [1.601, 6.254, 8.118], [5.639, 0.759, 3.129], [6.143, 2.566, 1.061], [1.855, 7.884, 2.729], [3.744, 8.704, 4.3], [6.778, 7.307, 2.737], [1.218, 3.643, 9.838], [5.129, 3.672, 6.356], [1.461, 7.665, 5.373], [7.735, 1.99, 7.859], [9.009, 9.434, 6.449], [0.983, 4.16, 2.287]], "Sc": [[0.089, 1.15, 5.931], [9.758, 3.755, 4.04], [6.812, 5.067, 3.338], [8.14, 0.078, 8.453], [7.026, 2.791, 6.149], [1.883, 5.676, 6.047]], "Si": [[1.401, 9.291, 9.222], [5.345, 3.906, 0.525], [8.2, 7.985, 3.355], [2.134, 8.547, 4.149], [4.285, 3.923, 7.729], [2.45, 1.431, 4.311], [7.727, 2.005, 1.048]]}}, "run_times": ["a learned potential's quench at 7 K/ps in LAMMPS, 4 melts to a run, 4 runs (399 atoms): 3,252 to 3,476 s each on 4 vCPUs (AMD EPYC).", "a learned potential's quench of 6 small cells in LAMMPS (79 atoms): 148 s on 4 vCPUs (AMD EPYC).", "r²SCAN relaxation, 6 runs (79 to 81 atoms): 15 to 41 s each on 16 vCPUs (AMD EPYC, Intel Xeon).", "r²SCAN single point, 6 runs (79 to 81 atoms): 5 to 11 s each on 16 vCPUs (AMD EPYC, Intel Xeon).", "HSE06 single point, 6 runs (79 to 81 atoms): 11 to 21 s each on 16 vCPUs (AMD EPYC, Intel Xeon)."]}